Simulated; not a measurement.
{"formula": "Ba3(SeO3)2Br2", "space_group": "C2/c", "property": "orbital make-up of the electronic states", "method": {"name": "r²SCAN, with Löwdin's projections of the states", "program": "our DFT code", "known_error": "In our tests on 61 crystals, our DFT code and VASP agreed within 0.05 eV on a centre and 1 point on a share nine times in ten, but another choice of orbitals often changes a share by 10 to 60% of itself, and typically moves a centre by 0.1 eV, or by 0.3 for an early metal's d and 0.7 for a metal's p."}, "notes": ["Our DFT code projects the states on free atoms' orbitals, made orthogonal by Löwdin's method, and our own script averages over energy, so counts and shares are approximate.", "A shell's centre is the mean energy of the middle 80% of its filled states, over all its element's atoms, and its marks are the means around their 10% and 90% points. Its count includes its share of the bonds, so a formally empty shell has one too.", "What a shell has below the lowest energy that is counted, as in the 2s bands of N, O and F, is left out, so its count can be short.", "Energies are from the valence-band top, and states are counted down to −12 eV, or −17 for Ba 5p. A shell may have gaps between its marks, so its centre is a mean and needn't be a level. Weight in a distant band can pull a mark far out, and the centre too.", "The shares of the highest filled and the lowest empty state are means over any states that are degenerate with them. Those within 0.3 eV can differ, since a flatter band nearby can outweigh that state.", "The rest of the states lies in shells that aren't named, such as most elements' outer s, or in no orbital, as between the atoms. Most metals' empty p shells aren't projected on, so their neighbours' counts and shares take in part of that weight.", "The empty d shell of Ba is projected on for the shares, and not for the counts.", "The d shell of Ba is wide enough to take in part of the neighbours' states, so its weight in the filled states can be too high.", "These states are calculated without spin–orbit coupling, which would split Ba 5p, Br 4p and Se 4p.", "The remaining notes are on the crystal's structure and ground state.", "The gap in r²SCAN is typically 20 to 30% too narrow, by our tests."], "values": {"filled_shells": {"Ba 5p": {"electrons_per_atom": 5.9, "centre_eV": -10.82, "lower_mark_eV": -11.3, "upper_mark_eV": -9.7}, "Se 4p": {"electrons_per_atom": 2.1, "centre_eV": -4.61, "lower_mark_eV": -5.9, "upper_mark_eV": -1.5}, "Br 4p": {"electrons_per_atom": 5.8, "centre_eV": -1.3, "lower_mark_eV": -1.9, "upper_mark_eV": -0.7}, "O 2p": {"electrons_per_atom": 5.1, "centre_eV": -2.33, "lower_mark_eV": -5.8, "upper_mark_eV": -0.6}}, "shares_within_0.3_eV_of_the_valence_band_top_percent": {"O 2p": 73, "Se 4p": 9, "Br 4p": 6, "Ba 5d": 2, "the rest": 10}, "shares_within_0.3_eV_of_the_conduction_band_bottom_percent": {"Ba 5d": 41, "Se 4p": 30, "O 2p": 10, "Br 4p": 1, "the rest": 18}, "shares_of_the_highest_filled_state_percent": {"O 2p": 74, "Se 4p": 10, "Br 4p": 4, "Ba 5d": 1, "the rest": 12}, "shares_of_the_lowest_empty_state_percent": {"Ba 5d": 45, "Se 4p": 29, "O 2p": 9, "Br 4p": 1, "the rest": 17}}, "structure": {"cell": {"a": 13.892, "b": 5.88, "c": 14.194, "beta": 92.6}, "sites": [["Ba", "4e", 0, 0.0296, 0.25], ["Ba", "8f", 0.2062, 0.4994, 0.8576], ["Se", "8f", 0.1026, 0.5003, 0.1233], ["Br", "8f", 0.1463, 0.0039, 0.9469], ["O", "8f", 0.0149, 0.4702, 0.3571], ["O", "8f", 0.1382, 0.2707, 0.6917], ["O", "8f", 0.1517, 0.2826, 0.1917]], "relaxed_in": "r²SCAN", "starting_structure": "a guess, made by putting other elements into another crystal's structure, and relaxing or resizing it with learned potentials"}, "ground_state": {"method": "r²SCAN", "program": "our DFT code", "energy_above_hull_meV_per_atom": 0, "magnetic_order": "none"}, "notes_on_the_results": {"notes": ["The highest energy at which Ba 5p holds most of the states is −10.59 eV, and the next band begins 0.50 eV above that."]}, "run_times": {"this_property": ["Our DFT code, r²SCAN single point with density of states, 2 runs (26 atoms, 75 k-points, 400-point k-mesh for the density of states): 2.4 to 2.8 min each on 16 vCPUs (Intel Xeon).", "Of these, the runs added for the analysis of the shells (methods run: r²SCAN) used 44 vCPU-minutes.", "Of these, the runs added for the analysis of the band edges (methods run: r²SCAN) used 38 vCPU-minutes.", "A calculation may also rest on runs that weren't added for it."]}}